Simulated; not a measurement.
{"material": "Pm-3m LaMg(100) on Pna2₁ MgSiN₂(100)", "family": "metals on semiconductors and insulators", "design": {"substrate": "MgSiN2", "film": "LaMg", "fit": 1}, "method": "One abrupt interface between two stoichiometric slabs in vacuum, at 0 K, with the film strained to the substrate. Indices are on the axes of each space group's standard setting. Each crystal was relaxed beforehand in r²SCAN+rVV10 in VASP. The learned potential PET-MAD ranked its faces and endings, and with D3 chose the arrangement, and but for magnetic metals and some other magnets set the film's thinning and inner displacements and each slab's far face, which DFT holds as they are. r²SCAN+rVV10 in our DFT code (PAW, 480 eV, dipole correction) relaxed up to 6 Å on each side of the interface, and the same atoms of each slab alone, for up to three pairs of endings. The values are those of the pair with the highest work of separation less the cost of its two cuts, which is the potential's less what the bare slabs gain in DFT. Band edges are those of the unstrained bulk crystals in HSE06, plus any spin–orbit shift from r²SCAN in VASP, lined up by the atoms' potentials in each slab's middle, and followed to the interface along any field there.", "check_against_measurements": {"summary": "The barriers were compared with published measurements on 249 pairs, whatever face was measured and with a pair's two barriers related by its measured gap, and were 0.45 eV off for electrons and 0.53 for holes (root mean square), with the largest misses on wide gaps. Their differences between two substrates under one metal beat predicting none, though for electrons only narrowly without the gaps of over 5 eV, but those between two metals on one substrate didn't: they were 0.44 eV off against 0.38, though 70% of those measured at 0.2 eV or more had the right sign. The works were compared with those of 62 pairs, mostly from liquid drops on ceramics or glass and then raised by 28% (the median by which the solid metals' calculated surface energies exceed their liquids' measured surface tensions), and were 0.76 J/m² too high on average, most of all on nitrides, SiC and diamond, and their differences were worse than predicting none (1.04 against 0.54 J/m²). The dipole is unchecked. Where two metals' barriers were calculated to differ by 0.65 eV or more, the measured difference was typically a third of that, so a ranking of metals is the calculation's, and may not hold in real contacts. The 25 electron barriers that were calculated at 0.6 eV or less, with 1.5 eV or more for holes, were 0.5 eV too low on average. About a fifth of the library was added after this comparison: most of its magnets, ordered alloys and semimetals, every crystal of over 24 atoms, and those with Pr, Nd or a noble gas. Eleven electron barriers with those metals, seven of them Cr's, were then 0.77 eV off, or 0.43 without Cr on BN, which was 2.2 eV too low. Three more were stopped unfinished.", "properties": {"electron barrier": {"bar": "missed, with an error in a change of substrate of 0.63 eV, against a bar of 0.40 and 1.31 for predicting no change", "least_change_taken_as_resolved": "0.65 eV"}, "hole barrier": {"bar": "missed, with an error in a change of substrate of 0.80 eV, against a bar of 0.40 and 1.71 for predicting no change", "least_change_taken_as_resolved": "0.8 eV"}}, "failed": {"a barrier's change between two metals on one substrate": "an error of 0.44 eV, against a bar of 0.40 and 0.38 for predicting no change", "work of separation": "an error in a change of 1.04 J/m², against a bar of 0.45 and 0.54 for predicting no change"}}, "known_limit": "Against measurements of liquid metals on crystals with a gap, this method's works of separation did worse than predicting no change. They are those of ideal, clean faces, and can be many times the measured ones, above all on diamond, SiC and nitrides.", "warnings": ["Nothing tests how far the two crystals would react in time, or whether this interface could be grown. Other faces, endings or oxygen contents can give very different values."], "substrate": {"formula": "MgSiN2", "space_group": "Pna2_1", "lattice_lengths_A": [5.261, 6.445, 4.974], "face": "(100)", "cells_in_the_ending": 1, "outer_planes_before_relaxing": "MgSiN, N at 0.3 Å, MgSiN at 0.9 Å, N at 1.1 Å", "on_the_relaxed_bare_face": "each element's outermost atom lies at a depth of 0.0 Å for N, 0.0 Å for Mg and 0.6 Å for Si", "hse06_gap_eV": 5.59, "r2scan_rvv10_gap_without_spin_orbit_coupling_eV": 4.77, "spin_orbit_coupling_included": false, "bare_ionisation_energy_eV": 6.37, "bare_electron_affinity_eV": 0.78}, "film": {"formula": "LaMg", "space_group": "Pm-3m", "lattice_lengths_A": [3.963, 3.963, 3.963], "face": "(100)", "cells_in_the_ending": 1, "outer_planes_before_relaxing": "La, Mg at 2.0 Å", "on_the_relaxed_bare_face": "each element's outermost atom lies at a depth of 0.0 Å for La and 1.8 Å for Mg", "note": "The lattice lengths are the unstrained crystal's, and the bare levels the strained film's.", "bare_work_function_eV": 2.5}, "fit": "8 cells of LaMg(100) on 4 of MgSiN₂(100), with [001] along [01-1], in 128.2 Å² and 272 atoms; the film is strained by +2.7% and −0.7% in the plane and −1.6% along its normal", "values": {"electron_barrier_eV": 2.67, "hole_barrier_eV": 2.91, "work_of_separation_J_per_m2": 2.03, "shortest_distance_across_A": 2.29, "interface_dipole_eV": -0.95}, "standard_errors": {}, "definitions": {"electron_barrier_eV": "The substrate's conduction edge less the Fermi level.", "hole_barrier_eV": "The Fermi level less the substrate's valence edge.", "work_of_separation_J_per_m2": "The energy to part the interface into two relaxed slabs, with the film still strained.", "shortest_distance_across_A": "The shortest distance between an atom of the substrate and one of the film.", "interface_dipole_eV": "How far joining raises the film's levels against the substrate's, from where a common vacuum level puts them."}, "search": ["the learned potential PET-MAD, with D3's dispersion, relaxed 32 placings of 2 pairs of endings, and has a work of separation of 2.02 J/m² for this one", "MgSiN₂ ends, before relaxing and in one cell of its face, in MgSiN, N at 0.3 Å, MgSiN at 0.9 Å, N at 1.1 Å", "LaMg ends, before relaxing and in one cell of its face, in La, Mg at 2.0 Å"], "other_endings": ["in the same DFT with LaMg ending in Mg, La at 2.0 Å, which ranks 0.48 J/m² behind: electron barrier 3.02 eV, hole barrier 2.57 eV, dipole −0.27 eV and work of separation 1.55 J/m², with a bare work function of 3.53 eV for LaMg and Mg–N nearest across (its joined cell's furthest atom, of La, moved 1.44 Å; less sure, for a rearranged joined cell and a slab that may have changed form)"], "bonding": "shortest distance across 2.29 Å (La–N, the film's atom first); contacts within 1.17 times their covalent radii and 0.7 Å of both atoms' shortest: La–N 10.9 per nm² at 2.29–3.24 Å, La–Si 6.2 per nm² at 2.78–3.34 Å, La–Mg 6.2 per nm² at 3.03–3.34 Å", "structure": {"cell_A": [[4.974, 6.445, 0.0], [-14.922, 6.445, 0.0], [0.0, 0.0, 43.2]], "symbols": "N Mg Si N N Si Mg N N Mg Si N N Si Mg N N Mg Si N N Si Mg N N Mg Si N N Si Mg N N Mg Si N N Si Mg N N Mg Si N N Si Mg N N Mg Si N N Si Mg N N Mg Si N N Si Mg N N Mg Si N N Si Mg N N Mg Si N N Si Mg N N Mg Si N N Si Mg N N Mg Si N N Si Mg N N Mg Si N N Si Mg N N Mg Si N N Si Mg N N Mg Si N N Si Mg N N Mg Si N N Si Mg N N Mg Si N N Si Mg N N Mg Si N N Si Mg N N Mg Si N N Si Mg N N Mg Si N N Si Mg N N Mg Si N N Si Mg N N Mg Si N N Si Mg N N Mg Si N N Si Mg N N Mg Si N N Si Mg N N Mg Si N N Si Mg N N Mg Si N N Si Mg N N Mg Si N N Si Mg N N Mg Si N N Si Mg N Mg La Mg La Mg La Mg La Mg La Mg La Mg La Mg La Mg La Mg La Mg La Mg La Mg La Mg La Mg La Mg La Mg La Mg La Mg La Mg La Mg La Mg La Mg La Mg La", "substrate_atoms": 224, "positions_from_the_learned_potential_A": [[-9.55, 11.93, 7.19], [-12.52, 5.61, 7.24], [-7.64, 8.91, 7.76], [-9.25, 9.04, 7.54], [-6.75, 10.3, 7.99], [-4.99, 10.56, 8.05], [-4.98, 7.2, 8.09], [-7.06, 7.42, 8.29], [-9.58, 10.65, 9.81], [-7.46, 10.5, 9.99], [-7.54, 7.23, 10.02], [-9.25, 7.06, 10.11], [-11.73, 5.84, 10.64], [-10.0, 5.63, 10.73], [-4.98, 8.87, 10.79], [-7.08, 8.66, 10.93], [-9.57, 11.89, 12.42], [-12.44, 5.65, 12.55], [-7.53, 8.86, 12.62], [-9.25, 9.05, 12.74], [-6.77, 10.28, 13.25], [-5.04, 10.48, 13.36], [-4.98, 7.24, 13.44], [-7.08, 7.45, 13.57], [-9.57, 10.67, 15.05], [-7.46, 10.46, 15.18], [-7.53, 7.25, 15.25], [-9.25, 7.06, 15.37], [-11.74, 5.83, 15.88], [-10.01, 5.64, 15.99], [-4.98, 8.88, 16.07], [-7.08, 8.67, 16.2], [-9.57, 11.89, 17.68], [-12.44, 5.65, 17.81], [-7.53, 8.86, 17.89], [-9.25, 9.05, 18.0], [-6.77, 10.28, 18.51], [-5.04, 10.48, 18.62], [-4.98, 7.24, 18.7], [-7.08, 7.45, 18.83], [-9.56, 10.66, 20.31], [-7.47, 10.46, 20.44], [-7.53, 7.25, 20.5], [-9.26, 7.05, 20.65], [-11.75, 5.83, 21.18], [-10.03, 5.63, 21.27], [-4.99, 8.87, 21.3], [-7.09, 8.66, 21.46], [-9.54, 11.9, 22.87], [-12.4, 5.6, 23.15], [-7.57, 8.78, 23.14], [-9.29, 9.05, 23.26], [-6.81, 10.15, 23.88], [-5.1, 10.39, 23.89], [-5.1, 7.13, 23.79], [-7.16, 7.34, 24.08], [-9.55, 5.49, 7.19], [-7.54, 5.61, 7.24], [-2.66, 8.91, 7.76], [-4.28, 9.04, 7.54], [-6.75, 3.86, 7.99], [-4.99, 4.11, 8.05], [-0.0, 7.2, 8.09], [-2.09, 7.42, 8.29], [-9.58, 4.2, 9.81], [-7.46, 4.06, 9.99], [-2.57, 7.23, 10.02], [-4.28, 7.06, 10.11], [-6.76, 5.84, 10.64], [-5.02, 5.63, 10.73], [-4.98, 2.42, 10.79], [-2.11, 8.66, 10.93], [-9.57, 5.44, 12.42], [-7.46, 5.65, 12.55], [-2.55, 8.86, 12.62], [-4.28, 9.05, 12.74], [-6.77, 3.84, 13.25], [-5.04, 4.03, 13.36], [-0.0, 7.24, 13.44], [-2.1, 7.45, 13.57], [-9.57, 4.22, 15.05], [-7.46, 4.01, 15.18], [-2.55, 7.25, 15.25], [-4.28, 7.06, 15.37], [-6.77, 5.83, 15.88], [-5.04, 5.64, 15.99], [-4.98, 2.43, 16.07], [-2.1, 8.67, 16.2], [-9.57, 5.44, 17.68], [-7.46, 5.65, 17.81], [-2.55, 8.86, 17.89], [-4.28, 9.05, 18.0], [-6.77, 3.84, 18.51], [-5.04, 4.03, 18.62], [-0.0, 7.24, 18.7], [-2.1, 7.45, 18.83], [-9.57, 4.22, 20.33], [-7.47, 3.97, 20.43], [-2.55, 7.26, 20.51], [-4.28, 7.05, 20.63], [-6.76, 5.8, 21.11], [-5.04, 5.61, 21.2], [-4.95, 2.42, 21.38], [-2.11, 8.65, 21.52], [-9.59, 5.41, 23.0], [-7.49, 5.59, 23.0], [-2.57, 8.75, 23.24], [-4.31, 8.95, 23.27], [-6.81, 3.77, 23.94], [-5.05, 4.04, 23.92], [-0.08, 7.09, 23.94], [-2.14, 7.33, 24.18], [0.39, 5.49, 7.19], [2.4, 5.61, 7.24], [-12.61, 8.91, 7.76], [0.69, 2.6, 7.54], [-11.73, 10.3, 7.99], [-9.96, 10.56, 8.05], [-9.95, 7.2, 8.09], [-12.04, 7.42, 8.29], [0.36, 4.2, 9.81], [2.49, 4.06, 9.99], [-12.51, 7.23, 10.02], [-14.23, 7.06, 10.11], [3.19, 5.84, 10.64], [-10.0, 12.07, 10.73], [-9.95, 8.87, 10.79], [-12.06, 8.66, 10.93], [0.38, 5.44, 12.42], [2.48, 5.65, 12.55], [-12.5, 8.86, 12.62], [0.69, 2.61, 12.74], [-11.74, 10.28, 13.25], [-10.01, 10.48, 13.36], [-9.95, 7.24, 13.44], [-12.05, 7.45, 13.57], [0.38, 4.22, 15.05], [2.48, 4.01, 15.18], [-12.5, 7.25, 15.25], [-14.23, 7.06, 15.37], [3.18, 5.83, 15.88], [-10.01, 12.08, 15.99], [-9.95, 8.88, 16.07], [-12.05, 8.67, 16.2], [0.38, 5.44, 17.68], [2.48, 5.65, 17.81], [-12.5, 8.86, 17.89], [0.69, 2.61, 18.0], [-11.74, 10.28, 18.51], [-10.01, 10.48, 18.62], [-9.95, 7.24, 18.7], [-12.05, 7.45, 18.83], [0.38, 4.2, 20.31], [2.48, 4.0, 20.43], [-12.5, 7.27, 20.53], [-14.23, 7.08, 20.61], [3.2, 5.83, 21.08], [-10.0, 12.1, 21.2], [-9.99, 8.86, 21.32], [-12.11, 8.69, 21.5], [0.42, 5.44, 22.84], [2.52, 5.68, 22.95], [-12.49, 8.85, 23.24], [0.67, 2.56, 23.41], [-11.78, 10.34, 23.82], [-10.05, 10.52, 23.8], [-9.9, 7.27, 24.06], [-12.02, 7.42, 24.12], [-4.58, 5.49, 7.19], [-2.57, 5.61, 7.24], [-2.66, 2.47, 7.76], [-4.28, 2.6, 7.54], [-1.78, 3.86, 7.99], [-0.02, 4.11, 8.05], [-0.0, 0.76, 8.09], [-2.09, 0.97, 8.29], [-4.61, 4.2, 9.81], [-2.49, 4.06, 9.99], [2.41, 7.23, 10.02], [0.7, 7.06, 10.11], [-1.78, 5.84, 10.64], [-0.05, 5.63, 10.73], [-0.0, 2.42, 10.79], [-2.11, 2.22, 10.93], [-4.59, 5.44, 12.42], [-2.49, 5.65, 12.55], [-2.55, 2.41, 12.62], [-4.28, 2.61, 12.74], [-1.79, 3.84, 13.25], [-0.06, 4.03, 13.36], [-0.0, 0.79, 13.44], [-2.1, 1.0, 13.57], [-4.59, 4.22, 15.05], [-2.49, 4.01, 15.18], [2.42, 7.25, 15.25], [0.69, 7.06, 15.37], [-1.79, 5.83, 15.88], [-0.06, 5.64, 15.99], [-0.0, 2.43, 16.07], [-2.1, 2.22, 16.2], [-4.59, 5.44, 17.68], [-2.49, 5.65, 17.81], [-2.55, 2.41, 17.89], [-4.28, 2.61, 18.0], [-1.79, 3.84, 18.51], [-0.06, 4.03, 18.62], [-0.0, 0.79, 18.7], [-2.1, 1.0, 18.83], [-4.59, 4.19, 20.31], [-2.48, 3.98, 20.43], [2.43, 7.28, 20.51], [0.7, 7.08, 20.61], [-1.78, 5.81, 21.09], [-0.06, 5.64, 21.17], [0.01, 2.41, 21.39], [-2.14, 2.23, 21.55], [-4.58, 5.38, 22.89], [-2.48, 5.61, 22.97], [-2.53, 2.36, 23.29], [-4.3, 2.53, 23.41], [-1.78, 3.85, 23.92], [-0.02, 4.11, 23.84], [0.04, 0.65, 24.08], [-2.06, 0.93, 24.2], [-6.72, 10.92, 36.01], [-6.41, 8.1, 34.07], [-6.72, 10.92, 32.12], [-6.46, 8.18, 30.16], [-6.35, 11.09, 28.27], [-6.47, 8.62, 26.11], [-9.2, 7.7, 36.01], [-8.89, 4.88, 34.07], [-9.2, 7.7, 32.12], [-8.74, 4.85, 30.21], [-9.22, 7.46, 28.15], [-8.29, 5.08, 26.02], [0.12, 0.45, 36.01], [-9.52, 10.52, 34.07], [0.12, 0.45, 32.12], [-9.39, 10.42, 30.0], [-0.05, 0.42, 28.31], [-9.48, 10.47, 26.7], [2.61, 3.67, 36.01], [-12.0, 7.3, 34.07], [2.61, 3.67, 32.12], [-12.02, 7.28, 30.23], [2.45, 3.64, 28.43], [-12.15, 7.35, 26.43], [-2.98, 2.86, 36.01], [2.3, 6.49, 34.07], [-2.99, 2.87, 32.12], [2.26, 6.48, 30.28], [-3.14, 2.71, 28.32], [2.32, 5.9, 26.03], [-0.5, 6.09, 36.01], [-0.19, 3.27, 34.07], [-0.5, 6.09, 32.12], [-0.29, 3.29, 30.25], [-0.39, 6.08, 28.18], [-0.66, 2.94, 26.29], [-6.09, 5.28, 36.01], [-0.81, 8.91, 34.07], [-6.09, 5.29, 32.12], [-0.89, 8.94, 30.2], [-5.89, 5.5, 28.2], [-0.9, 8.96, 26.24], [-3.61, 8.5, 36.01], [-3.3, 5.69, 34.07], [-3.61, 8.51, 32.12], [-3.24, 5.7, 30.16], [-3.7, 8.52, 28.17], [-3.03, 5.74, 26.01]], "relaxed_positions_A": [[-9.55, 11.93, 7.19], [-12.52, 5.61, 7.24], [-7.64, 8.91, 7.76], [-9.25, 9.04, 7.54], [-6.75, 10.3, 7.99], [-4.99, 10.56, 8.05], [-4.98, 7.2, 8.09], [-7.06, 7.42, 8.29], [-9.58, 10.65, 9.81], [-7.46, 10.5, 9.99], [-7.54, 7.23, 10.02], [-9.25, 7.06, 10.11], [-11.73, 5.84, 10.64], [-10.0, 5.63, 10.73], [-4.98, 8.87, 10.79], [-7.08, 8.66, 10.93], [-9.57, 11.89, 12.42], [-12.44, 5.65, 12.55], [-7.53, 8.86, 12.62], [-9.25, 9.05, 12.74], [-6.77, 10.28, 13.25], [-5.04, 10.48, 13.36], [-4.98, 7.24, 13.44], [-7.08, 7.45, 13.57], [-9.57, 10.67, 15.05], [-7.46, 10.46, 15.18], [-7.53, 7.25, 15.25], [-9.25, 7.06, 15.37], [-11.74, 5.83, 15.88], [-10.01, 5.64, 15.99], [-4.98, 8.88, 16.07], [-7.08, 8.67, 16.2], [-9.57, 11.89, 17.68], [-12.44, 5.65, 17.81], [-7.53, 8.86, 17.89], [-9.25, 9.05, 18.0], [-6.77, 10.28, 18.51], [-5.04, 10.48, 18.62], [-4.98, 7.24, 18.7], [-7.08, 7.45, 18.83], [-9.56, 10.66, 20.3], [-7.47, 10.46, 20.46], [-7.53, 7.24, 20.51], [-9.26, 7.05, 20.64], [-11.75, 5.83, 21.19], [-10.02, 5.63, 21.28], [-4.99, 8.87, 21.33], [-7.08, 8.65, 21.45], [-9.56, 11.88, 22.89], [-12.42, 5.58, 23.18], [-7.57, 8.78, 23.13], [-9.29, 9.05, 23.23], [-6.77, 10.15, 23.83], [-5.04, 10.41, 23.94], [-5.06, 7.19, 23.89], [-7.17, 7.36, 24.12], [-9.55, 5.49, 7.19], [-7.54, 5.61, 7.24], [-2.66, 8.91, 7.76], [-4.28, 9.04, 7.54], [-6.75, 3.86, 7.99], [-4.99, 4.11, 8.05], [-0.0, 7.2, 8.09], [-2.09, 7.42, 8.29], [-9.58, 4.2, 9.81], [-7.46, 4.06, 9.99], [-2.57, 7.23, 10.02], [-4.28, 7.06, 10.11], [-6.76, 5.84, 10.64], [-5.02, 5.63, 10.73], [-4.98, 2.42, 10.79], [-2.11, 8.66, 10.93], [-9.57, 5.44, 12.42], [-7.46, 5.65, 12.55], [-2.55, 8.86, 12.62], [-4.28, 9.05, 12.74], [-6.77, 3.84, 13.25], [-5.04, 4.03, 13.36], [-0.0, 7.24, 13.44], [-2.1, 7.45, 13.57], [-9.57, 4.22, 15.05], [-7.46, 4.01, 15.18], [-2.55, 7.25, 15.25], [-4.28, 7.06, 15.37], [-6.77, 5.83, 15.88], [-5.04, 5.64, 15.99], [-4.98, 2.43, 16.07], [-2.1, 8.67, 16.2], [-9.57, 5.44, 17.68], [-7.46, 5.65, 17.81], [-2.55, 8.86, 17.89], [-4.28, 9.05, 18.0], [-6.77, 3.84, 18.51], [-5.04, 4.03, 18.62], [-0.0, 7.24, 18.7], [-2.1, 7.45, 18.83], [-9.57, 4.22, 20.32], [-7.47, 3.98, 20.44], [-2.54, 7.26, 20.53], [-4.27, 7.06, 20.62], [-6.76, 5.8, 21.12], [-5.03, 5.63, 21.22], [-4.95, 2.43, 21.39], [-2.09, 8.66, 21.52], [-9.56, 5.41, 22.98], [-7.45, 5.59, 23.03], [-2.56, 8.77, 23.25], [-4.29, 8.98, 23.25], [-6.78, 3.78, 23.96], [-5.0, 4.07, 23.97], [-0.02, 7.13, 23.95], [-2.11, 7.35, 24.2], [0.39, 5.49, 7.19], [2.4, 5.61, 7.24], [-12.61, 8.91, 7.76], [0.69, 2.6, 7.54], [-11.73, 10.3, 7.99], [-9.96, 10.56, 8.05], [-9.95, 7.2, 8.09], [-12.04, 7.42, 8.29], [0.36, 4.2, 9.81], [2.49, 4.06, 9.99], [-12.51, 7.23, 10.02], [-14.23, 7.06, 10.11], [3.19, 5.84, 10.64], [-10.0, 12.07, 10.73], [-9.95, 8.87, 10.79], [-12.06, 8.66, 10.93], [0.38, 5.44, 12.42], [2.48, 5.65, 12.55], [-12.5, 8.86, 12.62], [0.69, 2.61, 12.74], [-11.74, 10.28, 13.25], [-10.01, 10.48, 13.36], [-9.95, 7.24, 13.44], [-12.05, 7.45, 13.57], [0.38, 4.22, 15.05], [2.48, 4.01, 15.18], [-12.5, 7.25, 15.25], [-14.23, 7.06, 15.37], [3.18, 5.83, 15.88], [-10.01, 12.08, 15.99], [-9.95, 8.88, 16.07], [-12.05, 8.67, 16.2], [0.38, 5.44, 17.68], [2.48, 5.65, 17.81], [-12.5, 8.86, 17.89], [0.69, 2.61, 18.0], [-11.74, 10.28, 18.51], [-10.01, 10.48, 18.62], [-9.95, 7.24, 18.7], [-12.05, 7.45, 18.83], [0.38, 4.21, 20.31], [2.47, 4.0, 20.43], [-12.5, 7.26, 20.54], [-14.23, 7.07, 20.61], [3.2, 5.83, 21.08], [-9.99, 12.08, 21.22], [-9.99, 8.88, 21.33], [-12.1, 8.69, 21.5], [0.44, 5.44, 22.87], [2.56, 5.66, 22.97], [-12.5, 8.86, 23.25], [0.67, 2.56, 23.38], [-11.77, 10.33, 23.86], [-10.01, 10.5, 23.93], [-9.92, 7.28, 24.02], [-12.06, 7.41, 24.14], [-4.58, 5.49, 7.19], [-2.57, 5.61, 7.24], [-2.66, 2.47, 7.76], [-4.28, 2.6, 7.54], [-1.78, 3.86, 7.99], [-0.02, 4.11, 8.05], [-0.0, 0.76, 8.09], [-2.09, 0.97, 8.29], [-4.61, 4.2, 9.81], [-2.49, 4.06, 9.99], [2.41, 7.23, 10.02], [0.7, 7.06, 10.11], [-1.78, 5.84, 10.64], [-0.05, 5.63, 10.73], [-0.0, 2.42, 10.79], [-2.11, 2.22, 10.93], [-4.59, 5.44, 12.42], [-2.49, 5.65, 12.55], [-2.55, 2.41, 12.62], [-4.28, 2.61, 12.74], [-1.79, 3.84, 13.25], [-0.06, 4.03, 13.36], [-0.0, 0.79, 13.44], [-2.1, 1.0, 13.57], [-4.59, 4.22, 15.05], [-2.49, 4.01, 15.18], [2.42, 7.25, 15.25], [0.69, 7.06, 15.37], [-1.79, 5.83, 15.88], [-0.06, 5.64, 15.99], [-0.0, 2.43, 16.07], [-2.1, 2.22, 16.2], [-4.59, 5.44, 17.68], [-2.49, 5.65, 17.81], [-2.55, 2.41, 17.89], [-4.28, 2.61, 18.0], [-1.79, 3.84, 18.51], [-0.06, 4.03, 18.62], [-0.0, 0.79, 18.7], [-2.1, 1.0, 18.83], [-4.58, 4.21, 20.31], [-2.48, 3.99, 20.44], [2.43, 7.27, 20.52], [0.7, 7.08, 20.61], [-1.78, 5.82, 21.12], [-0.05, 5.64, 21.2], [0.01, 2.41, 21.4], [-2.13, 2.22, 21.54], [-4.57, 5.42, 22.92], [-2.45, 5.62, 23.02], [-2.54, 2.37, 23.28], [-4.3, 2.56, 23.38], [-1.77, 3.84, 23.92], [0.02, 4.11, 23.91], [0.06, 0.65, 24.07], [-2.08, 0.95, 24.22], [-6.77, 10.96, 36.15], [-6.47, 8.14, 34.21], [-6.77, 10.96, 32.26], [-6.48, 8.16, 30.28], [-6.54, 11.11, 28.46], [-6.62, 8.83, 26.05], [-9.26, 7.74, 36.15], [-8.95, 4.92, 34.21], [-9.26, 7.74, 32.26], [-8.82, 4.9, 30.3], [-9.25, 7.57, 28.29], [-8.23, 5.22, 26.03], [0.07, 0.48, 36.15], [-9.57, 10.56, 34.21], [0.06, 0.49, 32.26], [-9.54, 10.52, 30.23], [-0.08, 0.52, 28.45], [-9.61, 10.61, 26.91], [2.55, 3.71, 36.15], [-12.06, 7.34, 34.21], [2.55, 3.71, 32.26], [-12.09, 7.34, 30.3], [2.37, 3.71, 28.58], [-12.18, 7.44, 26.42], [-3.04, 2.9, 36.15], [2.24, 6.53, 34.21], [-3.04, 2.91, 32.26], [2.24, 6.54, 30.38], [-3.22, 2.83, 28.44], [2.3, 5.78, 25.99], [-0.56, 6.12, 36.15], [-0.25, 3.31, 34.21], [-0.56, 6.13, 32.26], [-0.33, 3.33, 30.36], [-0.38, 6.04, 28.24], [-0.93, 2.82, 26.18], [-6.15, 5.32, 36.15], [-0.87, 8.95, 34.21], [-6.15, 5.32, 32.26], [-0.98, 8.95, 30.25], [-5.93, 5.46, 28.31], [-1.01, 8.98, 26.21], [-3.66, 8.54, 36.15], [-3.36, 5.72, 34.21], [-3.67, 8.55, 32.26], [-3.27, 5.74, 30.27], [-3.81, 8.58, 28.19], [-3.05, 5.75, 26.08]], "largest_force_eV_per_A": 0.048}, "run_times": ["structure search with the learned potential PET-MAD and D3 (272 atoms): 825 s on 16 vCPUs (AMD EPYC).", "r²SCAN+rVV10 potentials and edges of a bulk crystal in our DFT code (16 atoms): 6 s on 16 vCPUs (AMD EPYC).", "HSE06 band edges of a bulk crystal in our DFT code (16 atoms): 16 s on 16 vCPUs (AMD EPYC).", "r²SCAN+rVV10 relaxation of a slab in our DFT code, 2 runs (224 to 272 atoms): 129 to 2,247 s each on 16 vCPUs (AMD EPYC).", "r²SCAN+rVV10 single point of a slab in our DFT code, 2 runs (224 to 272 atoms): 151 to 512 s each on 16 vCPUs (AMD EPYC).", "r²SCAN+rVV10 relaxation of a slab in our DFT code, 3 runs (48 to 272 atoms): 124 to 2,778 s each on 16 vCPUs (AMD EPYC).", "r²SCAN+rVV10 single point of a slab in our DFT code, 3 runs (48 to 272 atoms): 138 to 3,121 s each on 16 vCPUs (AMD EPYC)."]}